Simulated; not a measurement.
{"series": "Adsorption of SiH2Cl2 on AlN(0001)", "what_changes": "how the surface is ended", "about": "These values are gathered from the members' own records, and the series may have further members that aren't given here. A pair of members is compared in the methods that have both. The methods disagree on it if two put it in opposite orders, each by more than any stated margin, and it's otherwise too close to tell if one is within that margin. Signs are counted likewise. A percentage is null where the mean size is within the margin. Agreement between methods doesn't show that they're right.", "quantities": [{"quantity": "adsorption energy, in eV", "methods_and_checks": ["Plane-wave PAW DFT, with one adsorbate in a periodic slab's cell. A learned potential proposed the poses, r²SCAN+rVV10 relaxed the best, and the other functionals took its lowest structure, which they relaxed again on metals and left as it was elsewhere, so another form may be lower in them. Each value is for the lowest structure found in which the adsorbate stays whole, counted from the clean slab and the free adsorbate, and is negative for binding. A member that reacted in every start, or in effect in its lowest structure, is missing. Reactions weren't searched for and no barrier was calculated, so a member with no remark on a lower product may be only metastable too. Members can also differ in their cell, as each one's coverage shows, and unlike surfaces in their slab's thickness and in how fully they're ended."], "members": [{"member": "AlN(0001), with three F for every four top Al atoms", "note": "1.0 per nm²; Cl bonded to the surface's Al at 2.36 Å, with 8 Al–F bonds of the slab opened; the search also met a lower product of a reaction, at -2.06 eV in r²SCAN+rVV10; its class is unchecked against measurements", "r²SCAN+rVV10": -1.59, "rev-vdW-DF2": -1.24, "RPBE-D3": -1.31, "HSE06-D3": -1.75, "ωB97M-V": -1.44}, {"member": "AlN(0001), with NH₂ on three in four of the top Al atoms and NH₃ on the rest", "note": "1.0 per nm²; no bond to the surface; its class is unchecked against measurements", "r²SCAN+rVV10": -0.36, "rev-vdW-DF2": -0.32, "RPBE-D3": -0.35, "HSE06-D3": -0.42, "ωB97M-V": -0.41}, {"member": "AlN(0001), with OH on three in four of the top Al atoms and H₂O on the rest", "note": "1.0 per nm²; Si bonded to the surface's O at 1.63 Å, hydrogen-bonded, with 1 O–H bond of the slab opened; counted from a metastable form of the clean slab; the search also met a lower product of a reaction, at -1.34 eV in r²SCAN+rVV10; its class is unchecked against measurements", "r²SCAN+rVV10": -0.67, "rev-vdW-DF2": -0.54, "RPBE-D3": -0.27, "HSE06-D3": -0.8, "ωB97M-V": -0.48}], "agreement": {"margin": 0.05, "all methods": {"on_each_member's_sign": {"agree": 3, "disagree": 0}, "on_each_pair's_order": {"agree": 2, "disagree": 1}}, "rev-vdW-DF2 against r²SCAN+rVV10": {"on_each_member's_sign": {"agree": 3, "disagree": 0}, "on_each_pair's_order": {"agree": 3, "disagree": 0}, "mean_difference": 0.173, "mean_absolute_difference_as_percent_of_the_mean_size": 19.8, "mean_absolute_difference_in_changes_between_members_as_percent_of_their_mean_size": 25.2}, "RPBE-D3 against r²SCAN+rVV10": {"on_each_member's_sign": {"agree": 3, "disagree": 0}, "on_each_pair's_order": {"agree": 2, "disagree": 1}, "mean_difference": 0.23, "mean_absolute_difference_as_percent_of_the_mean_size": 26.3, "mean_absolute_difference_in_changes_between_members_as_percent_of_their_mean_size": 31.7}, "HSE06-D3 against r²SCAN+rVV10": {"on_each_member's_sign": {"agree": 3, "disagree": 0}, "on_each_pair's_order": {"agree": 3, "disagree": 0}, "mean_difference": -0.117, "mean_absolute_difference_as_percent_of_the_mean_size": 13.4, "mean_absolute_difference_in_changes_between_members_as_percent_of_their_mean_size": 8.1}, "ωB97M-V against r²SCAN+rVV10": {"on_each_member's_sign": {"agree": 3, "disagree": 0}, "on_each_pair's_order": {"agree": 3, "disagree": 0}, "mean_difference": 0.0967, "mean_absolute_difference_as_percent_of_the_mean_size": 14.9, "mean_absolute_difference_in_changes_between_members_as_percent_of_their_mean_size": 19.5}}}]}